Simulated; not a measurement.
{"formula": "Y2AsTe", "space_group": "P6_3/mmc", "property": "plasma frequency and Fermi velocity", "method": {"name": "r²SCAN+rVV10", "program": "The DFT code and BoltzTraP2 26.3.1", "known_error": "In our tests on 28 metals, its plasma frequencies missed the measured ones by 13% in the median and were mostly too high, most of all in the magnets Fe and FeSn, at 1.7 and 2.6 times the measured."}, "notes": ["BoltzTraP2 interpolated the bands from 208 irreducible k-points. The sums over the Fermi surface are at 300 K, without spin–orbit coupling. The plasma frequency is Drude's, unscreened. All electrons are taken to have one mean free path λ, which isn't calculated. Correlations that make electrons heavier are left out."], "caution": "The crystal's structure or ground state is in some doubt; see the notes after the results.", "structure": {"cell": {"a": 4.166, "c": 14.221}, "sites": [["Y", "4f", "1/3", "2/3", 0.6081], ["As", "2a", 0, 0, 0], ["Te", "2c", "1/3", "2/3", 0.25]], "relaxed_in": "r²SCAN+rVV10", "starting_structure": "a guess, made by putting other elements into another crystal's structure, and relaxing or resizing it with learned potentials"}, "values": {"plasma_frequency_eV": 3.46, "rms_fermi_velocity_1e5_m_per_s": 5.31, "resistivity_times_mean_free_path_1e-16_ohm_m2": 22.2, "lowest_plasma_frequency_eV": 1.22, "highest_plasma_frequency_eV": 4.15, "resistivity_times_mean_free_path_along_best_axis_1e-16_ohm_m2": 15.6, "resistivity_times_mean_free_path_along_worst_axis_1e-16_ohm_m2": 153}, "ground_state": {"method": "r²SCAN+rVV10", "program": "dft", "energy_above_hull_meV_per_atom": 0, "magnetic_order": "none"}, "notes_on_the_results": {"notes": ["The plasma frequency is 4.15 eV in the ab plane and 1.22 along c, with a root mean square of 3.46. On their own k-mesh, these sums have 0.43 states per eV and atom at the Fermi level.", "The resistivity times λ is 15.6 × 10⁻¹⁶ Ω m² in the ab plane and 153 along c, with a harmonic mean of 22.2.", "The remaining notes are on the crystal's structure and ground state.", "Learned potentials relaxed some other structures of this formula and put them higher, and DFT didn't calculate them, so one may still be lower."]}, "run_times": {"this_property": ["r²SCAN+rVV10 single point with band energies (8 atoms, 300 k-points, bands at 48 k-points): 15 s on 4 vCPUs (AMD EPYC).", "r²SCAN+rVV10 single point with band energies, 4 runs (8 atoms, 300 k-points): from 9 s (bands at 90 k-points) to 25 s (bands at 320 k-points) on 16 vCPUs (AMD EPYC), summing to 62 s.", "BoltzTraP2, band interpolation and Boltzmann transport, 3 runs (8 atoms): from 4 s (2 bands, 48 irreducible k-points) to 4 s (3 bands, 208 irreducible k-points) on 4 vCPUs (AMD EPYC), summing to 12 s.", "Together these used 18 vCPU-minutes."]}}